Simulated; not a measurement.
{"series": "Adsorption of H2O2 on metals with adsorbed O", "what_changes": "the metal, with its usual cover of O", "about": "These values are gathered from the members' own records, and the series may have further members that aren't given here. A pair of members is compared in the methods that have both. The methods disagree on it if two put it in opposite orders, each by more than any stated margin, and it's otherwise too close to tell if one is within that margin. Signs are counted likewise. A percentage is null where the mean size is within the margin. Agreement between methods doesn't show that they're right.", "quantities": [{"quantity": "adsorption energy, in eV", "methods_and_checks": ["Plane-wave PAW DFT, with one adsorbate in a periodic slab's cell. A learned potential proposed the poses, r²SCAN+rVV10 relaxed the best, and the other functionals took its lowest structure, which they relaxed again on metals and left as it was elsewhere, so another form may be lower in them. Each value is for the lowest structure found in which the adsorbate stays whole, counted from the clean slab and the free adsorbate, and is negative for binding. A member that reacted in every start, or in effect in its lowest structure, is missing. Reactions weren't searched for and no barrier was calculated, so a member with no remark on a lower product may be only metastable too. Members can also differ in their cell, as each one's coverage shows, and unlike surfaces in their slab's thickness and in how fully they're ended."], "members": [{"member": "Mo(110), with half a layer of O in threefold hollows (2×1)", "note": "0.9 per nm²; O bonded to the surface's Mo at 2.37 Å, hydrogen-bonded; the search also met a lower product of a reaction, at -6.39 eV in r²SCAN+rVV10; its class is unchecked against measurements", "r²SCAN+rVV10": -0.97, "rev-vdW-DF2": -0.81, "RPBE": -0.2}, {"member": "W(110), with half a layer of O in threefold hollows (2×1)", "note": "0.9 per nm²; O bonded to the surface's W at 2.32 Å; the search also met a lower product of a reaction, at -6.17 eV in r²SCAN+rVV10; its class is unchecked against measurements; its own record has a doubt", "r²SCAN+rVV10": -0.9}, {"member": "Ir(111), with a quarter layer of O in fcc hollows (2×2)", "note": "1.0 per nm²; O bonded to the surface's Ir at 2.19 Å, hydrogen-bonded; the search also met a lower product of a reaction, at -3.45 eV in r²SCAN+rVV10; its class is unchecked against measurements", "r²SCAN+rVV10": -1.01, "rev-vdW-DF2": -0.81, "vdW-DF2": -0.59, "RPBE": -0.21}], "agreement": {"margin": 0.05, "all methods": {"on_each_member's_sign": {"agree": 2, "disagree": 0}, "on_each_pair's_order": {"agree": 0, "disagree": 0, "too_close_to_tell": 1}}, "rev-vdW-DF2 against r²SCAN+rVV10": {"on_each_member's_sign": {"agree": 2, "disagree": 0}, "on_each_pair's_order": {"agree": 0, "disagree": 0, "too_close_to_tell": 1}, "mean_difference": 0.18, "mean_absolute_difference_as_percent_of_the_mean_size": 18.2, "mean_absolute_difference_in_changes_between_members_as_percent_of_their_mean_size": null}, "RPBE against r²SCAN+rVV10": {"on_each_member's_sign": {"agree": 2, "disagree": 0}, "on_each_pair's_order": {"agree": 0, "disagree": 0, "too_close_to_tell": 1}, "mean_difference": 0.785, "mean_absolute_difference_as_percent_of_the_mean_size": 79.3, "mean_absolute_difference_in_changes_between_members_as_percent_of_their_mean_size": null}}}]}